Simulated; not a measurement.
{"subject": "Diffusion of H along the Σ19 (116)[1-10] symmetric tilt boundary of Mo (bcc)", "series": ["Solutes and the host's own atoms diffusing along the Σ19 (116)[1-10] symmetric tilt boundary of Mo (bcc), in which the moving element changes", "Diffusion of H along grain boundaries of Mo (bcc), in which the boundary changes", "Diffusion of H along the Σ19 (116)[1-10] symmetric tilt boundary of metals, in which the host changes"], "method": "Plane-wave PAW r²SCAN, at a cutoff of 510 eV, with no spin–orbit coupling, zero-point energy, tunnelling or entropy. The periodic cell has 108 sites and one defect, 8.2 Å from its images. Its size is fixed, as are the atoms at its second boundary, 14.1 Å away. The perfect crystal's cell has 128 sites, and meshes that are about as dense. A learned potential proposed the defect's forms and the hops between them, some of several atoms at once, within about 4.5 Å of the boundary. An optimiser of ours then relaxed on r²SCAN's forces the forms that might be lowest, and the forms and saddles of the lowest routes, aiming at 0.03 eV/Å, on 6 k-points and with a Gaussian smearing of 0.25 eV. Those runs had no spin. Hops in which atoms pass from site to site in a ring round the cell were left out. Each relaxed hop was traced from end to end, in steps that move no atom by more than about 0.7 Å, so a short one may have no points but its ends and its top. No frequencies were calculated. Each energy is a single point on 32 k-points, with a search for lower electronic states, extrapolated from a smearing of 0.15 eV. There the program solves a few k-points and interpolates to the rest, and the search's trials take a coarser mesh. The other methods are such single points on r²SCAN's deciding structures, on 32 k-points, scaled to their own volume of Mo: PBEsol (480 eV, lengths × 0.9932) and RPBE (480 eV, lengths × 1.008). Lengths, charges and moments are r²SCAN's. A route is a chain of hops that carries H on without end, at least partly along the named direction, and its migration barrier is its highest point over that defect's lowest form. Each activation energy counts from the lowest state in its own cell, so where the boundary binds the mover it can have a higher one than the crystal and still carry more. An activation energy adds the cost of forming that defect from the lowest state of H in the same cell, with the host's atoms taken from or given to the perfect crystal. H was made to travel only as an interstitial.", "known_errors": "In random cases without a gap, a second search, twice as hard and on another potential, changed the easiest direction's value by 0.03 eV on average (2% of the mean value), and by over 0.1 eV in 4 of 32, and the other direction's by 0.02 eV on average (1% of the mean value), and by over 0.1 eV in 3 of 32. In tests, mostly of metals' grain boundaries, a new search in a cell of about twice the area changed the easiest direction's value by 0.15 eV on average (8% of the mean value), and by over 0.1 eV in 7 of 12, and the other direction's by 0.13 eV on average (6% of the mean value), and by over 0.1 eV in 3 of 11. One ordered boundary or interface at 0 K isn't a real one, which is more disordered and has many routes.", "lab_check": "This sort missed its lab check, of activation energies in metals. Differences between guests in one metal were off by 0.41 eV, or 148% of their measured size. Differences between metals' self-diffusion were off by 0.50 eV, or 54% of their measured size. Most guests' measurements are of the triple product, which includes segregation, and were compared with the route's top over the guest in the perfect crystal. The median of three of our higher-energy boundaries stood for a polycrystal. Each was taken in its easiest direction, though a real polycrystal needs the harder ones too.", "clean_boundary": {"method": "r²SCAN", "crystal": "bcc", "sigma": 19, "disorientation_deg": 26.53, "energy_J_m2": 2.155, "excess_volume_A": 0.3, "work_of_separation_J_m2": 4.65, "roomiest_hole_radius_A": 2.23, "roomiest_hole_radius_in_the_bulk_A": 1.76, "repeat_in_coincidence_cells": 1, "found_by": "A search of 2,052 trials on interatomic potentials, ranked by the learned PET-MAD, varied the grains' slide, the boundary's number of atoms and its repeat, at the crystal's composition. r²SCAN relaxed the lowest candidates, and this is the lowest of those that ended soundly, or the simplest that ties with it. Another form lies within 3% of its energy."}, "in_the_perfect_crystal": [{"defect": "H on a site", "searched": {"PET-MAD": {"starts": 5, "forms": 1}, "r²SCAN": {"forms": 1}}, "forms": [{"form": "A", "H": {"neighbours_A": {"Mo": [1.88, 2.21, 2.23, 2.26, 2.28]}, "next_atom_beyond_those_A": 3.34, "Voronoi_volume_A3": 13.6, "from_the_nearest_Mo_site_A": 1.26, "Bader_charge_e": -0.41}, "over_the_lowest_form_eV": {"r²SCAN": 0.0}}], "lowest_form_over_the_lowest_state_of_H_here_eV": {"r²SCAN": 2.03, "PBEsol": 1.92, "RPBE": 1.8}}, {"defect": "H as an interstitial", "searched": {"PET-MAD": {"starts": 18, "forms": 1, "paths": 12}, "r²SCAN": {"forms": 1, "paths": 2, "further_tops_looked_at": 1}}, "forms": [{"form": "A", "H": {"neighbours_A": {"Mo": [1.83, 1.83, 1.83, 1.83]}, "next_atom_beyond_those_A": 2.85, "Voronoi_volume_A3": 8.8, "Bader_charge_e": -0.56}, "over_the_lowest_form_eV": {"r²SCAN": 0.0}}], "lowest_form_over_the_lowest_state_of_H_here_eV": {"r²SCAN": 0.0, "PBEsol": 0.0, "RPBE": 0.0}, "main_hops": [{"hop": 1, "between_forms": ["A", "A"], "atoms_that_move_A": [["H", 1.11]], "H_at_the_top": {"neighbours_A": {"Mo": [1.77, 1.77, 1.82]}, "next_atom_beyond_those_A": 2.28, "Voronoi_volume_A3": 8.8, "Bader_charge_e": -0.54}, "top_over_its_two_ends_eV": {"r²SCAN": [0.17, 0.17]}, "top_over_the_lowest_form_eV": {"r²SCAN": 0.17}}], "lowest_route_in_any_direction": {"hops_in_a_repeat": 3, "repeat_A": 2.74, "highest_hop": 1, "migration_barrier_eV": {"r²SCAN": 0.17, "PBEsol": 0.16, "RPBE": 0.16}}}], "at_the_boundary": [{"defect": "H on a site", "searched": {"PET-MAD": {"starts": 33, "forms": 18}, "r²SCAN": {"forms": 1}}, "forms": [{"form": "A", "H": {"height_A": 1.76, "neighbours_A": {"Mo": [1.93, 2.02, 2.11, 2.35, 2.4]}, "next_atom_beyond_those_A": 2.87, "Voronoi_volume_A3": 11.8, "from_the_nearest_Mo_site_A": 0.95, "Bader_charge_e": -0.47}, "host_atoms_well_off_their_sites": 1, "over_the_lowest_form_eV": {"r²SCAN": 0.0}}], "lowest_form_over_the_lowest_state_of_H_here_eV": {"r²SCAN": 1.02, "PBEsol": 0.93, "RPBE": 0.92}}, {"defect": "H as an interstitial", "searched": {"PET-MAD": {"starts": 124, "forms": 74, "paths": 696}, "r²SCAN": {"forms": 12, "paths": 12, "further_tops_looked_at": 4}}, "forms": [{"form": "A", "H": {"height_A": 0.27, "neighbours_A": {"Mo": [1.95, 1.95, 1.95, 1.97]}, "next_atom_beyond_those_A": 3.12, "Voronoi_volume_A3": 11.9, "Bader_charge_e": -0.54}, "over_the_lowest_form_eV": {"r²SCAN": 0.0}}, {"form": "B", "H": {"height_A": 0.62, "neighbours_A": {"Mo": [1.96, 2.07, 2.08, 2.24, 2.47]}, "next_atom_beyond_those_A": 2.72, "Voronoi_volume_A3": 11.2, "Bader_charge_e": -0.45}, "over_the_lowest_form_eV": {"r²SCAN": 0.05}}, {"form": "C", "H": {"height_A": 0.61, "neighbours_A": {"Mo": [1.96, 2.09, 2.1, 2.14, 2.14]}, "next_atom_beyond_those_A": 3.09, "Voronoi_volume_A3": 11.7, "Bader_charge_e": -0.46}, "over_the_lowest_form_eV": {"r²SCAN": 0.09}}, {"form": "D", "H": {"height_A": 1.15, "neighbours_A": {"Mo": [2.0, 2.05, 2.08, 2.23, 2.46, 2.54]}, "next_atom_beyond_those_A": 3.26, "Voronoi_volume_A3": 11.2, "Bader_charge_e": -0.45}, "over_the_lowest_form_eV": {"r²SCAN": 0.13}}, {"form": "E", "H": {"height_A": 2.22, "neighbours_A": {"Mo": [1.94, 2.01, 2.05, 2.05, 2.36]}, "next_atom_beyond_those_A": 3.09, "Voronoi_volume_A3": 11.6, "Bader_charge_e": -0.49}, "host_atoms_well_off_their_sites": 1, "over_the_lowest_form_eV": {"r²SCAN": 0.52}}, {"form": "F", "H": {"height_A": 2.45, "neighbours_A": {"Mo": [1.87, 1.88, 1.88, 1.9]}, "next_atom_beyond_those_A": 2.74, "Voronoi_volume_A3": 9.2, "Bader_charge_e": -0.52}, "over_the_lowest_form_eV": {"r²SCAN": 0.78}}, {"form": "G", "H": {"height_A": 3.15, "neighbours_A": {"Mo": [1.84, 1.84, 1.84, 1.86]}, "next_atom_beyond_those_A": 2.58, "Voronoi_volume_A3": 8.8, "Bader_charge_e": -0.54}, "over_the_lowest_form_eV": {"r²SCAN": 0.89}}, {"form": "H", "H": {"height_A": 3.62, "neighbours_A": {"Mo": [1.81, 1.82, 1.82, 1.84]}, "next_atom_beyond_those_A": 2.76, "Voronoi_volume_A3": 8.7, "Bader_charge_e": -0.55}, "over_the_lowest_form_eV": {"r²SCAN": 0.92}}, {"form": "I", "H": {"height_A": 3.85, "neighbours_A": {"Mo": [1.81, 1.81, 1.83, 1.85]}, "next_atom_beyond_those_A": 2.8, "Voronoi_volume_A3": 8.7, "Bader_charge_e": -0.55}, "over_the_lowest_form_eV": {"r²SCAN": 0.96}}], "lowest_form_over_the_lowest_state_of_H_here_eV": {"r²SCAN": 0.0, "PBEsol": 0.0, "RPBE": 0.0}, "main_hops": [{"hop": 1, "between_forms": ["A", "A"], "atoms_that_move_A": [["H", 2.33]], "H_at_the_top": {"height_A": 0.07, "neighbours_A": {"Mo": [1.87, 1.91, 1.91]}, "next_atom_beyond_those_A": 2.64, "Voronoi_volume_A3": 12.2, "Bader_charge_e": -0.5}, "top_over_its_two_ends_eV": {"r²SCAN": [0.14, 0.14]}, "top_over_the_lowest_form_eV": {"r²SCAN": 0.14}}, {"hop": 2, "between_forms": ["A", "D"], "atoms_that_move_A": [["H", 1.64]], "H_at_the_top": {"height_A": 0.71, "neighbours_A": {"Mo": [1.89, 1.93, 1.95]}, "next_atom_beyond_those_A": 2.53, "Voronoi_volume_A3": 11.9, "Bader_charge_e": -0.49}, "top_over_its_two_ends_eV": {"r²SCAN": [0.18, 0.05]}, "top_over_the_lowest_form_eV": {"r²SCAN": 0.18}}, {"hop": 3, "between_forms": ["A", "D"], "atoms_that_move_A": [["H", 1.38]], "H_at_the_top": {"height_A": 0.72, "neighbours_A": {"Mo": [1.89, 1.94, 1.95]}, "next_atom_beyond_those_A": 2.53, "Voronoi_volume_A3": 11.9, "Bader_charge_e": -0.49}, "top_over_its_two_ends_eV": {"r²SCAN": [0.18, 0.05]}, "top_over_the_lowest_form_eV": {"r²SCAN": 0.18}}, {"hop": 4, "between_forms": ["F", "G"], "atoms_that_move_A": [["H", 1.28]], "H_at_the_top": {"height_A": 2.72, "neighbours_A": {"Mo": [1.79, 1.8, 1.86]}, "next_atom_beyond_those_A": 2.31, "Voronoi_volume_A3": 8.9, "Bader_charge_e": -0.51}, "top_over_its_two_ends_eV": {"r²SCAN": [0.24, 0.14]}, "top_over_the_lowest_form_eV": {"r²SCAN": 1.02}}, {"hop": 5, "between_forms": ["E", "H"], "atoms_that_move_A": [["H", 1.59], ["Mo", 1.08]], "H_at_the_top": {"height_A": 3.23, "neighbours_A": {"Mo": [1.75, 1.77, 1.8]}, "next_atom_beyond_those_A": 2.25, "Voronoi_volume_A3": 8.7, "Bader_charge_e": -0.54}, "top_over_its_two_ends_eV": {"r²SCAN": [0.55, 0.15]}, "top_over_the_lowest_form_eV": {"r²SCAN": 1.08}}, {"hop": 6, "between_forms": ["G", "I"], "atoms_that_move_A": [["H", 1.14]], "H_at_the_top": {"height_A": 3.58, "neighbours_A": {"Mo": [1.76, 1.78, 1.8]}, "next_atom_beyond_those_A": 2.27, "Voronoi_volume_A3": 8.8, "Bader_charge_e": -0.54}, "top_over_its_two_ends_eV": {"r²SCAN": [0.2, 0.14]}, "top_over_the_lowest_form_eV": {"r²SCAN": 1.09}}, {"hop": 7, "between_forms": ["I", "H"], "atoms_that_move_A": [["H", 1.2]], "H_at_the_top": {"height_A": 3.73, "neighbours_A": {"Mo": [1.75, 1.76, 1.8]}, "next_atom_beyond_those_A": 2.29, "Voronoi_volume_A3": 8.8, "Bader_charge_e": -0.54}, "top_over_its_two_ends_eV": {"r²SCAN": [0.22, 0.25]}, "top_over_the_lowest_form_eV": {"r²SCAN": 1.18}}], "lowest_route_along_[1-10]": {"hops_in_a_repeat": 3, "repeat_A": {"[1-10]": 4.46, "[33-1]": 0.0}, "highest_hop": 3, "migration_barrier_eV": {"r²SCAN": 0.18, "PBEsol": 0.16, "RPBE": 0.15}}, "lowest_route_along_[33-1]": {"hops_in_a_repeat": 8, "repeat_A": {"[1-10]": 0.0, "[33-1]": 6.87}, "highest_hop": 7, "migration_barrier_eV": {"r²SCAN": 1.18, "PBEsol": 1.17, "RPBE": 1.08}}}], "result": {"in the perfect crystal": {"carried_in_r²SCAN_by": "H as an interstitial", "activation_energy_eV": {"r²SCAN": 0.17, "PBEsol": 0.16, "RPBE": 0.16}}, "along [1-10]": {"carried_in_r²SCAN_by": "H as an interstitial", "activation_energy_eV": {"r²SCAN": 0.18, "PBEsol": 0.16, "RPBE": 0.15}}, "along [33-1]": {"carried_in_r²SCAN_by": "H as an interstitial", "activation_energy_eV": {"r²SCAN": 1.18, "PBEsol": 1.17, "RPBE": 1.08}}, "segregation_energy_eV_negative_if_bound": {"r²SCAN": -0.97, "PBEsol": -0.98, "RPBE": -0.9}, "easiest_top_over_the_lowest_state_in_the_perfect_crystal_eV": {"r²SCAN": -0.8, "PBEsol": -0.82, "RPBE": -0.75}, "easiest_direction_less_the_perfect_crystal_eV": {"r²SCAN": 0.0, "PBEsol": 0.0, "RPBE": -0.01}, "agreement": "In r²SCAN, PBEsol and RPBE the difference is within 0.05 eV of zero.", "with_the_segregation_energy_counted": {"about": "That difference plus the segregation energy is the change in the activation energy of the flux of H, while it's dilute and in equilibrium with the perfect crystal. A strongly bound one soon fills its sites, and then gains less.", "easiest_direction_less_the_perfect_crystal_eV": {"r²SCAN": -0.97, "PBEsol": -0.98, "RPBE": -0.91}, "agreement": "The methods agree on the sign. In r²SCAN, PBEsol and RPBE that flux has a lower activation energy along the boundary. They span 0.07 eV, or 7% of the largest."}, "log10_rates": {"about": "The common logarithm of (kT/h) exp(−E/kT), per second, with that activation energy as E. The prefactor is assumed, and entropies and correlation are left out, so it may be off by a few powers of ten.", "at_100_C": {"easiest direction": {"r²SCAN": 10.5, "PBEsol": 10.7, "RPBE": 10.9, "spread": 0.4}, "perfect crystal": {"r²SCAN": 10.6, "PBEsol": 10.7, "RPBE": 10.7, "spread": 0.1}}, "at_400_C": {"easiest direction": {"r²SCAN": 11.8, "PBEsol": 11.9, "RPBE": 12.0, "spread": 0.2}, "perfect crystal": {"r²SCAN": 11.9, "PBEsol": 11.9, "RPBE": 11.9, "spread": 0.0}}}}, "structures": {"of": "H as an interstitial, at the boundary, relaxed in r²SCAN", "cell_A": [[4.4559, 6.867, 0.0], [-4.4559, 6.867, 0.0], [0.0, 0.0, 28.1964]], "boundary_at_z_A": 14.1, "symbols": "Mo Mo Mo Mo Mo Mo Mo Mo Mo Mo Mo Mo Mo Mo Mo Mo Mo Mo Mo Mo Mo Mo Mo Mo Mo Mo Mo Mo Mo Mo Mo Mo Mo Mo Mo Mo Mo Mo Mo Mo Mo Mo Mo Mo Mo Mo Mo Mo Mo Mo Mo Mo Mo Mo Mo Mo Mo Mo Mo Mo Mo Mo Mo Mo Mo Mo Mo Mo Mo Mo Mo Mo Mo Mo Mo Mo Mo Mo Mo Mo Mo Mo Mo Mo Mo Mo Mo Mo Mo Mo Mo Mo Mo Mo Mo Mo Mo Mo Mo Mo Mo Mo Mo Mo Mo Mo Mo Mo H", "lowest_form_A": [[1.11, 2.81, 0.49], [3.34, 4.98, 0.5], [1.11, 0.24, 1.03], [3.34, 2.45, 1.87], [3.34, 0.03, 26.59], [1.11, 4.84, 27.13], [3.34, 2.54, 27.31], [1.11, 9.68, 0.49], [3.34, 11.85, 0.5], [1.11, 7.11, 1.03], [3.34, 9.32, 1.87], [3.34, 6.89, 26.59], [1.11, 11.71, 27.13], [3.34, 9.41, 27.31], [1.11, 4.7, 2.2], [3.34, 6.8, 2.64], [1.11, 2.08, 3.31], [3.34, 4.29, 3.73], [1.11, 6.44, 4.22], [3.34, 1.73, 4.8], [1.11, 3.92, 5.27], [3.34, 6.09, 5.76], [1.11, 1.37, 6.3], [3.34, 3.55, 6.8], [1.11, 5.72, 7.3], [3.34, 1.0, 7.85], [1.11, 3.18, 8.34], [3.34, 5.35, 8.82], [1.11, 0.65, 9.36], [3.34, 2.81, 9.88], [1.11, 5.01, 10.32], [3.34, 0.28, 10.92], [1.11, 2.42, 11.41], [3.33, 4.66, 11.81], [1.11, 6.82, 12.48], [3.36, 2.03, 13.02], [1.11, 4.3, 13.2], [3.34, 4.08, 14.58], [1.09, 1.91, 14.65], [3.34, 6.63, 15.16], [1.12, 4.43, 15.97], [3.35, 2.19, 16.32], [1.11, 0.07, 16.77], [3.35, 4.8, 17.42], [1.12, 2.59, 17.85], [3.35, 0.43, 18.34], [1.12, 5.14, 18.91], [3.35, 2.95, 19.39], [1.12, 0.78, 19.88], [3.35, 5.49, 20.42], [1.12, 3.32, 20.92], [3.35, 1.15, 21.42], [1.12, 5.86, 21.96], [3.34, 3.68, 22.45], [1.12, 1.51, 22.95], [3.34, 6.21, 23.48], [1.12, 4.04, 24.0], [3.34, 1.84, 24.43], [1.12, 6.56, 25.05], [3.34, 4.43, 25.53], [1.12, 2.19, 25.93], [1.11, 11.57, 2.2], [3.34, 13.67, 2.64], [1.11, 8.94, 3.31], [3.34, 11.16, 3.73], [1.11, 13.31, 4.22], [3.34, 8.6, 4.8], [1.11, 10.78, 5.27], [3.34, 12.96, 5.76], [1.11, 8.24, 6.3], [3.34, 10.41, 6.8], [1.11, 12.58, 7.3], [3.34, 7.87, 7.85], [1.11, 10.04, 8.34], [3.34, 12.22, 8.82], [1.11, 7.52, 9.36], [3.34, 9.68, 9.88], [1.11, 11.88, 10.31], [3.33, 7.15, 10.93], [1.11, 9.28, 11.41], [3.34, 11.52, 11.81], [1.08, 13.66, 12.44], [3.34, 8.87, 13.05], [1.1, 11.15, 13.19], [3.34, 10.94, 14.58], [1.12, 8.76, 14.6], [3.38, 13.48, 15.2], [1.12, 11.3, 15.96], [3.35, 9.05, 16.31], [1.13, 6.94, 16.76], [3.35, 11.66, 17.43], [1.12, 9.46, 17.84], [3.35, 7.3, 18.34], [1.12, 12.0, 18.91], [3.35, 9.82, 19.39], [1.12, 7.65, 19.88], [3.35, 12.36, 20.42], [1.12, 10.19, 20.92], [3.34, 8.01, 21.42], [1.12, 12.73, 21.96], [3.34, 10.55, 22.45], [1.12, 8.38, 22.95], [3.34, 13.07, 23.48], [1.12, 10.91, 24.0], [3.34, 8.71, 24.43], [1.12, 13.43, 25.05], [3.34, 11.3, 25.53], [1.12, 9.05, 25.93], [2.28, 0.6, 13.83]], "top_of_the_easiest_route_A": [[1.11, 2.81, 0.49], [3.34, 4.98, 0.5], [1.11, 0.24, 1.03], [3.34, 2.45, 1.87], [3.34, 0.03, 26.59], [1.11, 4.84, 27.13], [3.34, 2.54, 27.31], [1.11, 9.68, 0.49], [3.34, 11.85, 0.5], [1.11, 7.11, 1.03], [3.34, 9.32, 1.87], [3.34, 6.89, 26.59], [1.11, 11.71, 27.13], [3.34, 9.41, 27.31], [1.11, 4.7, 2.2], [3.34, 6.8, 2.64], [1.11, 2.08, 3.32], [3.34, 4.29, 3.73], [1.11, 6.44, 4.22], [3.34, 1.73, 4.8], [1.11, 3.92, 5.28], [3.34, 6.09, 5.76], [1.11, 1.37, 6.31], [3.34, 3.54, 6.81], [1.11, 5.72, 7.3], [3.34, 1.0, 7.85], [1.11, 3.17, 8.34], [3.34, 5.35, 8.83], [1.11, 0.65, 9.37], [3.34, 2.8, 9.89], [1.11, 5.01, 10.31], [3.35, 0.27, 10.92], [1.11, 2.41, 11.42], [3.34, 4.66, 11.81], [1.12, 6.82, 12.48], [3.36, 2.01, 13.04], [1.12, 4.3, 13.2], [3.34, 4.09, 14.59], [1.09, 1.93, 14.65], [3.34, 6.65, 15.16], [1.11, 4.44, 15.97], [3.34, 2.2, 16.31], [1.11, 0.08, 16.76], [3.34, 4.81, 17.42], [1.12, 2.59, 17.84], [3.34, 0.44, 18.34], [1.12, 5.14, 18.91], [3.34, 2.96, 19.38], [1.12, 0.78, 19.87], [3.34, 5.5, 20.42], [1.12, 3.32, 20.92], [3.34, 1.15, 21.41], [1.12, 5.86, 21.96], [3.34, 3.68, 22.45], [1.12, 1.51, 22.94], [3.34, 6.21, 23.48], [1.12, 4.05, 24.0], [3.34, 1.84, 24.43], [1.12, 6.57, 25.05], [3.34, 4.43, 25.52], [1.11, 2.19, 25.93], [1.11, 11.57, 2.2], [3.34, 13.67, 2.64], [1.11, 8.94, 3.32], [3.34, 11.16, 3.73], [1.11, 13.31, 4.22], [3.34, 8.6, 4.8], [1.11, 10.78, 5.28], [3.34, 12.95, 5.76], [1.11, 8.24, 6.31], [3.34, 10.41, 6.81], [1.11, 12.58, 7.3], [3.34, 7.87, 7.85], [1.11, 10.04, 8.34], [3.34, 12.22, 8.82], [1.12, 7.51, 9.36], [3.34, 9.68, 9.89], [1.11, 11.88, 10.32], [3.33, 7.15, 10.94], [1.11, 9.28, 11.41], [3.34, 11.51, 11.8], [1.1, 13.67, 12.48], [3.35, 8.87, 13.05], [1.11, 11.15, 13.19], [3.34, 10.95, 14.58], [1.12, 8.76, 14.62], [3.36, 13.51, 15.18], [1.12, 11.31, 15.96], [3.35, 9.06, 16.3], [1.12, 6.95, 16.76], [3.34, 11.67, 17.43], [1.12, 9.46, 17.84], [3.34, 7.3, 18.34], [1.12, 12.01, 18.91], [3.34, 9.82, 19.38], [1.12, 7.65, 19.87], [3.34, 12.36, 20.42], [1.12, 10.19, 20.92], [3.34, 8.01, 21.41], [1.12, 12.73, 21.96], [3.34, 10.55, 22.45], [1.12, 8.38, 22.94], [3.34, 13.08, 23.48], [1.12, 10.91, 24.0], [3.34, 8.71, 24.43], [1.12, 13.43, 25.05], [3.34, 11.3, 25.52], [1.11, 9.06, 25.93], [2.79, 0.24, 13.38]]}, "run_times": ["search for forms and paths on the learned potential PET-MAD, 13 runs (108 to 129 atoms): 2 to 280 s each on 8 vCPUs (AMD EPYC, Intel Xeon).", "search for forms and paths on the learned potential PET-MAD (109 atoms): 4,504 s on 16 vCPUs (AMD EPYC).", "r²SCAN relaxations of forms, paths and saddles in the DFT code, 31 runs (108 to 129 atoms): 92 to 2,233 s each on 8 vCPUs (AMD EPYC, AMD EPYC 9755, Intel Xeon).", "r²SCAN single point, with a search for lower electronic states, in the DFT code, 18 runs (108 to 109 atoms): 36 to 48 s each on one H100.", "PBEsol stresses of the perfect crystal, for its lattice, in the DFT code (1 atoms): 5 s on 16 vCPUs (AMD EPYC).", "PBEsol single point, with a search for lower electronic states, in the DFT code, 7 runs (108 to 109 atoms): 20 to 24 s each on one H100.", "RPBE stresses of the perfect crystal, for its lattice, in the DFT code (1 atoms): 4 s on 16 vCPUs (AMD EPYC).", "RPBE single point, with a search for lower electronic states, in the DFT code, 7 runs (108 to 109 atoms): 20 to 30 s each on one H100.", "r²SCAN single point, with a search for lower electronic states, in the DFT code, 2 runs (128 atoms): 387 to 476 s each on 16 vCPUs (AMD EPYC).", "PBEsol single point, with a search for lower electronic states, in the DFT code, 3 runs (128 to 129 atoms): 30 to 31 s each on one H200.", "RPBE single point, with a search for lower electronic states, in the DFT code, 3 runs (128 to 129 atoms): 20 to 23 s each on one H200.", "r²SCAN single point, with a search for lower electronic states, in the DFT code, 2 runs (129 atoms): 32 to 33 s each on one H200.", "PBEsol single point, with a search for lower electronic states, in the DFT code (128 atoms): 217 s on 16 vCPUs (AMD EPYC).", "RPBE single point, with a search for lower electronic states, in the DFT code (128 atoms): 160 s on 16 vCPUs (AMD EPYC)."]}